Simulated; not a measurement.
{"property": "segregation of a dopant, solute or vacancy to a planar fault", "host": "Au", "host_structure": "fcc", "fault": "top of the slip by 1/6[1 1 -2] on (1 1 1)", "guest": "Mg on a site of Au", "series": ["Guests on sites of Au at the top of the slip by 1/6[1 1 -2] on (1 1 1) in fcc Au"], "definition": "A segregation energy is that of the cell with the guest at a site, less that with it at the reference, 10.8 Å from the fault's middle. A negative one means that the fault binds the guest. The crystal has slipped by 0.55 of the vector, where its energy is highest, so a negative one lowers the barrier to slip.", "method": "r²SCAN, with plane waves and PAW, in a fixed periodic cell of 108 sites, in which the faults lie 22 Å apart and the guest 10.1 Å from its images. The learned potential PET-MAD, which knows no charge, relaxed 15 starts, with the guest or its neighbours pushed off each site. r²SCAN relaxed every atom, from each ideal site, keeping each start's symmetry, with each atomic plane's centre held sideways. The plane waves faded out smoothly about a cutoff of 420 eV, with Gaussian smearing of 0.2 eV, and energies are taken to zero width. It was relaxed on 4×4×1 k-points, and its energy is on 6×6×2. The DFT code's search for lower electronic states ran on each final structure, on the coarser mesh, and included magnetic ones. PBEsol and RPBE repeated the main sites as single points on r²SCAN's structures, at 330 and 330 eV. The structures were scaled by 0.990 for PBEsol and 1.018 for RPBE, which brings the pure host to that functional's own volume. There is no spin–orbit coupling, and no vibration or temperature. Neighbours are listed out to 3.56 Å, or to 1.22 times the nearest one's distance if that is more.", "known_errors": "These segregation energies haven't been checked against measurements. Wider or longer cells, or denser k-meshes, moved the energies of ten substitutional solutes in nonmagnetic elemental metals by 0.005 eV (5%) on average, and at most by 0.02. Larger cells weren't tried in compounds. A search with three times the starts and no symmetry changed one of 13 cases drawn at random, none of them an interstitial, by over 0.01 eV. That was Ni in TiN, by 0.06, which can leave its site in several directions. A metal's expansion is an estimate, corrected by the finer mesh's stress and a guessed stiffness, and can differ by 0.05 Å from its relaxed structure's.", "segregation_energy_on_the_site_nearest_the_fault's_middle_eV": {"r2SCAN": 0.036, "PBEsol": 0.022, "RPBE": 0.027}, "agreement": "The methods agree on the sign. They span 0.014, or 49% of their mean size.", "lowest_site_near_the_fault": {"height_ang": -3.62, "segregation_energy_eV": {"r2SCAN": -0.009, "PBEsol": -0.017, "RPBE": -0.009}}, "sites": [{"height_ang": -1.23, "segregation_energy_eV": {"r2SCAN": 0.036, "PBEsol": 0.022, "RPBE": 0.027}, "r2SCAN": {"without_the_guest": {"neighbours_ang": "2 Au at 2.857, 6 Au at 2.916, 3 Au at 2.924, 1 Au at 3.462", "bader_charge_e": 0.0}, "neighbours_ang": "2 Au at 2.827, 2 Au at 2.882, 3 Au at 2.888, 2 Au at 2.900, 2 Au at 2.905, 1 Au at 3.428", "move_off_the_site_ang": 0.01, "bader_charge_e": 1.66, "segregation_on_the_coarser_mesh_eV": 0.029}}, {"height_ang": -3.62, "segregation_energy_eV": {"r2SCAN": -0.009, "PBEsol": -0.017, "RPBE": -0.009}, "r2SCAN": {"without_the_guest": {"neighbours_ang": "9 Au at 2.916, 3 Au at 2.924", "bader_charge_e": 0.0}, "neighbours_ang": "4 Au at 2.885, 7 Au at 2.894, 1 Au at 2.900", "move_off_the_site_ang": 0.01, "bader_charge_e": 1.66, "segregation_on_the_coarser_mesh_eV": -0.02}}, {"height_ang": -6.0, "segregation_energy_eV": {"r2SCAN": -0.001}, "r2SCAN": {"without_the_guest": {"neighbours_ang": "12 Au at 2.916", "bader_charge_e": 0.0}, "neighbours_ang": "12 Au at 2.890", "move_off_the_site_ang": 0.0, "bader_charge_e": 1.66, "segregation_on_the_coarser_mesh_eV": -0.006}}, {"height_ang": -8.38, "segregation_energy_eV": {"r2SCAN": 0.001}, "r2SCAN": {"without_the_guest": {"neighbours_ang": "12 Au at 2.916", "bader_charge_e": 0.0}, "neighbours_ang": "12 Au at 2.890", "move_off_the_site_ang": 0.0, "bader_charge_e": 1.66, "segregation_on_the_coarser_mesh_eV": -0.001}}, {"height_ang": -10.76, "role": "the reference", "stands_at_eV": 0.0, "r2SCAN": {"without_the_guest": {"neighbours_ang": "12 Au at 2.917", "bader_charge_e": 0.0}, "neighbours_ang": "12 Au at 2.890", "move_off_the_site_ang": 0.0, "bader_charge_e": 1.66}}], "change_in_the_fault's_energy_for_each_percent_of_those_sites_mJ_per_m2": {"about": "It's an estimate for dilute guests spread at random, with no segregation. One part sums the energies on the 6 atomic planes of Au nearest the fault, and is uncertain by about 0.7, from the reference alone. The other is from the fault's own stress, as each per cent changes the lattice by −0.016%, taken as alike along all axes.", "r2SCAN": 0.7, "its_parts": {"from_the_sites": 1.1, "from_the_lattice": -0.4}}, "relaxation_volume_at_the_reference_from_the_cell's_pressure_r2SCAN_ang3": -0.9, "clean_fault_r2SCAN": {"energy_mJ_per_m2": 76.1, "expansion_along_the_normal_ang": 0.09, "volume_for_each_site_ang3": 17.62}, "perfect_crystal_r2SCAN": {"space_group": "Fm-3m (225)", "unstrained_cell_to_which_the_indices_refer": {"a_ang": 4.124, "b_ang": 4.124, "c_ang": 4.124, "alpha": 90.0, "beta": 90.0, "gamma": 90.0}, "bulk_modulus_at_fixed_shape_and_sites_GPa": 154}, "structures_r2SCAN": {"about": "The atoms are those nearest the guest, in Å from it, with z along the fault's normal.", "cell_ang": [[8.749, -5.051, 0.0], [0.0, 10.103, 0.0], [0.802, 0.463, 21.524]], "at_a_height_of_-1.23_ang": ["Mg 0.000 0.000 0.000", "Au 0.808 -1.210 2.424", "Au -0.644 1.305 2.424", "Au 1.451 -2.490 -0.005", "Au -1.431 2.501 -0.005", "Au -1.437 -0.830 -2.362", "Au -1.437 -2.505 -0.012", "Au -2.888 0.008 -0.012", "Au 1.453 2.510 -0.011", "Au 2.900 0.003 -0.011", "Au 1.455 -0.829 -2.373", "Au 0.010 1.674 -2.373", "Au -2.092 -1.208 2.432", "Au 2.253 1.301 2.437", "Au 0.008 -3.361 -2.396", "Au -2.907 1.687 -2.396", "Au 2.923 1.687 -2.397", "Au -0.649 -3.743 2.445", "Au -3.566 1.309 2.445", "Au 3.729 -1.218 2.446", "Au 0.809 3.839 2.446", "Au -0.645 -0.372 4.832", "Au 2.266 -3.744 2.442", "Au -2.109 3.834 2.442", "Au -4.367 -2.521 -0.009", "Au 0.009 -5.046 -0.007", "Au -4.365 2.531 -0.007", "Au -4.371 -0.841 -2.397", "Au -2.914 -3.365 -2.397", "Au 0.006 -1.676 -4.771"], "at_the_reference": ["Mg 0.000 0.000 0.000", "Au 1.444 -2.501 0.000", "Au -1.444 2.501 0.000", "Au 1.444 2.502 0.000", "Au 2.889 0.000 0.000", "Au -1.444 -2.502 0.000", "Au -2.889 0.000 0.000", "Au 1.446 0.835 2.359", "Au -1.446 -0.835 -2.359", "Au 0.000 -1.670 2.360", "Au 1.446 -0.835 -2.360", "Au -1.446 0.835 2.360", "Au 0.000 1.670 -2.360", "Au 0.000 -3.366 -2.382", "Au 2.915 -1.683 2.382", "Au -2.915 1.683 -2.382", "Au 0.000 3.366 2.382", "Au 2.915 1.683 -2.382", "Au -2.915 -1.683 2.382", "Au 1.455 0.840 -4.760", "Au -1.455 -0.840 4.760", "Au 1.456 -0.841 4.760", "Au 0.000 -1.681 -4.760", "Au 0.000 1.681 4.760", "Au -1.456 0.841 -4.760", "Au 2.918 3.366 2.378", "Au -4.374 -0.844 -2.378", "Au 4.374 0.844 2.378", "Au -2.918 -3.366 -2.378", "Au 1.456 -4.211 2.379"]}, "run_times": ["r²SCAN relaxation of the perfect crystal, in the DFT code (1 atoms): 12 s on 8 vCPUs (AMD EPYC).", "r²SCAN single points of the perfect crystal, in the DFT code (9 atoms): 137 s on 8 vCPUs (AMD EPYC).", "r²SCAN relaxations and single points along a slip, in the DFT code, 2 runs (9 atoms): 99 to 1,285 s each on 16 vCPUs (AMD EPYC).", "a search of a guest's sites and forms on the learned potential PET-MAD (108 atoms): 27 s on 16 vCPUs (AMD EPYC).", "r²SCAN runs of the wide cell without a guest, in the DFT code, 2 runs (108 atoms): 139 to 742 s each on 16 vCPUs (AMD EPYC, Intel Xeon 6975P-C).", "r²SCAN relaxation and single point of a guest at one site, in the DFT code, 5 runs (108 atoms): 1,384 to 2,103 s each on 16 vCPUs (Intel Xeon, Intel Xeon 6975P-C).", "PBEsol search for the perfect crystal's volume, in the DFT code (1 atoms): 5 s on 8 vCPUs (AMD EPYC).", "PBEsol single points on r²SCAN's structures, in the DFT code, 3 runs (108 atoms): 405 to 1,114 s each on 16 vCPUs (Intel Xeon, Intel Xeon 6975P-C).", "RPBE search for the perfect crystal's volume, in the DFT code (1 atoms): 5 s on 8 vCPUs (AMD EPYC).", "RPBE single points on r²SCAN's structures, in the DFT code, 3 runs (108 atoms): 729 to 1,549 s each on 16 vCPUs (AMD EPYC 9755, Intel Xeon)."]}